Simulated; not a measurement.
{"step": "CH3NHCH2CH2N(CH3)CH3* → CH3N(CH3)CH2CH2NCH3* + H*", "face": "NiAl(100)", "method": "r²SCAN+rVV10 single points in two plane-wave PAW programs, our DFT code and VASP 6.6.1 (at 600 eV, mostly on its GW or hard potentials, with real-space projectors and from a rough start in RPBE), on a saddle and the minima on its two sides, as rev-vdW-DF2 made them from a learned potential's path. They share the slab of 84 atoms, the k-mesh and the smearing. Both values are without spin, so that they can be compared. rev-vdW-DF2 found no moment at the saddle, though r²SCAN may have a lower, magnetic state. The minima needn't be the lowest states of the reactants and products, and a star marks what is adsorbed. This tests the programs, and says nothing of the functional's own error.", "bonded": {"before": "N to 1 Al (×2)", "top": "N to 1 Al (×2); H to 1 Al", "after": "N to 1 Al (×2); H to 1 Al"}, "top_above_the_minimum_before_it_eV": {"our DFT code": 0.796, "VASP": 0.792, "difference": "0.004 eV, 0.5% of their mean size"}, "top_above_the_minimum_after_it_eV": {"our DFT code": 1.157, "VASP": 1.155, "difference": "0.002 eV, 0.2% of their mean size"}, "run_times": ["r²SCAN+rVV10 single point on a slab in our DFT code, with a search for lower electronic states, 3 runs (105 atoms): 136 to 665 s each on 16 vCPUs (AMD EPYC, Intel Xeon)."]}